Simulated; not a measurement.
{"film": "amorphous In–Zn oxide (In:Zn = 2:1)", "defect": "one added Cl", "method": "Plane-wave PAW DFT in our DFT code, at the one k-point (¼, ¼, ¼) and at the film's own fixed lattice. r²SCAN found the structures, with the middle of a smooth cutoff at 330 eV in the searches and then at 540 eV. HSE06, DD-PBE0 and HISS are single points at those structures, at 510 eV. DD-PBE0 has 1/ε∞ = 0.246 of exact exchange, by the film's calculated ε∞, and HISS is a double range-separated hybrid. An even number of electrons was relaxed without spin, and then tested for a lower magnetic state in r²SCAN, but not in the hybrids. \"HSE06, relaxed\" is no single point, but has each structure converged again in HSE06. At each charge DFT relaxed starting structures about the site. Where a first round of those gave a form of the wanted sort, with an even number of electrons, a learned potential proposed more. The lowest form of that sort was taken, which needn't be the lowest in the cell. Where hops were searched, it then settled, step by step, into any lower minimum that it reaches with its charge kept, either over less than 0.2 eV or, if that minimum is no hop away, by a way no higher than its lowest hop. The film wasn't annealed about it. Only the ion Cl⁻ was searched, between the film's atoms or in the place of an O that it pushes out. The first starts lay within about 3.5 Å of the chosen O, and were followed wherever they relaxed to. A hop moves the defect by over 1.5 Å, or changes which anions are bonded to each other. It keeps its charge all the way, and in r²SCAN has a barrier back of at least 0.15 eV. Ways on which the charge leaves for a band weren't aimed at, and don't count. A move of under 2.5 Å counts only if the ion both loses a metal and gains one. Changing places with an O was hardly searched. A hop may only cross the void that it's in, and leaving that can take several times as much, so the lowest doesn't show how mobile it is. A hop's barrier is r²SCAN's highest saddle over the start, with no zero-point energy or correction for images. Where it has several, those within 0.1 eV of that one were tested too, and some lower ones, as where its prefactor is large. Its rate adds the waiting time over any of them that lengthens the wait by a quarter or more in some method. An untested one may still be the slowest. A rate is along that one way, and counts no time in any minimum but the start. A hop's end may fall further. A single hop may be undone, so these aren't the activation energies of diffusion. Rates are from harmonic transition-state theory with quantum modes and no thermal expansion, times Skodje and Truhlar's tunnelling factor for a parabolic barrier. A prefactor is one saddle's rate divided by exp(−barrier/kT), so it includes the zero-point energy, which the barrier leaves out. Every method's rate has r²SCAN's prefactor, in which any other mode within 15 cm⁻¹ of zero counts as 15. A hop is a site's lowest of its sort in r²SCAN, even where the defect would sooner ionise. A site has no value where none of that sort was converged, and may have none where its search suggests a lower one, so those that have one needn't be typical. Nor has it one in a method in which the hop is shallow, with a filled level at its start or a counted saddle over the conduction edge or within 0.3 eV of it. Of a site's hops that end with the same sort of bonds among anions, only the lowest counts, and none does where a lower way was left unjoined. Two sites that lead to one form and hop count once. Each quantity is over the sites that have it in all the methods shown, if there are at least four, and a method that lacks over a fifth of its sites isn't shown. Any groups are by the metals about the defect's anion at the start.", "film's_making": "The film is modelled by 8 cubic, periodic and stoichiometric cells of 168 atoms, with no surface and no hydrogen of their own. A learned potential cooled each from a melt, at 30 K/ps from 1,900 to 700 K, at no pressure. Most compositions were cooled more slowly, but those like this one then tend to crystallise. r²SCAN relaxed the cells to zero pressure, though a cube keeps a shear stress of about 1 GPa, and aged them: it put a vacancy (neutral, and +2) or a proton at each O, or a hydride beside each metal atom, relaxed, undid that and relaxed again, and kept any form that was over 0.04 eV lower with no O–O or metal–metal bond. A wider search can still find lower ones. A sputtered or ALD film isn't made so, and its structure may differ.", "known_errors": {"hops": "At 14 sites of seven such defects in two compositions, r²SCAN's search was repeated with about twice the starts and paths. Two, of F and Cl in an O's place, found lower starts and hadn't ended. Of the others' 14 lowest barriers, eight stayed within 0.05 eV, and six fell, by 3 to 23%, so a lower hop is often missed. Converged again in cells four times as large, in r²SCAN at the lower cutoff, 13 barriers moved by 0.06 eV (root mean square; 4% of their mean), and one of them by about 20%. Another, which moves 26 atoms, didn't converge there. At the same structures, 94 r²SCAN barriers, none of them O₂'s, differed in VASP by 0.05 eV (root mean square; 4% of their mean), and the oxide ion's by 9%. Against the RPA at the same structures, 131 barriers of F, Cl, N₂ and the oxide ion differed by 8% in r²SCAN, 4% in HSE06, 5% in DD-PBE0 and 14% in HISS (root mean squares, over their mean of 1.3 eV). These defects' prefactors weren't tested, and nor was the harmonic approximation."}, "lab_check": {"hops": "We know of no measured barrier or rate that is surely this defect's, so these values are unchecked."}, "density_g/cm³": 6.48, "sites": "8 in 8 cells, each an O that was chosen at random, apart from its cell's others", "sites_at_which_a_hop_was_found,_by_charge": {"−1": 8}, "the barrier of the lowest hop found at charge −1 (Cl moves to another place), in eV": {"sites": 7, "mean": {"r²SCAN": 1.45, "HSE06": 1.38, "DD-PBE0": 1.38, "HISS": 1.32, "HSE06, relaxed": 1.38}, "standard_deviation": {"r²SCAN": 0.84, "HSE06": 0.85, "DD-PBE0": 0.85, "HISS": 0.88, "HSE06, relaxed": 0.85}, "least": {"r²SCAN": 0.38, "HSE06": 0.27, "DD-PBE0": 0.27, "HISS": 0.12, "HSE06, relaxed": 0.27}, "most": {"r²SCAN": 2.43, "HSE06": 2.38, "DD-PBE0": 2.39, "HISS": 2.39, "HSE06, relaxed": 2.36}}, "log10 of the rate per second of the lowest hop found at charge −1 (Cl moves to another place), at 100 °C": {"sites": 7, "mean": {"r²SCAN": -6.8, "HSE06": -5.9, "DD-PBE0": -5.9, "HISS": -5.2, "HSE06, relaxed": -5.9}, "standard_deviation": {"r²SCAN": 11.6, "HSE06": 11.8, "DD-PBE0": 11.8, "HISS": 12.3, "HSE06, relaxed": 11.8}}, "log10 of the rate per second of the lowest hop found at charge −1 (Cl moves to another place), at 250 °C": {"sites": 7, "mean": {"r²SCAN": -1.2, "HSE06": -0.5, "DD-PBE0": -0.6, "HISS": 0.0, "HSE06, relaxed": -0.5}, "standard_deviation": {"r²SCAN": 8.3, "HSE06": 8.4, "DD-PBE0": 8.4, "HISS": 8.8, "HSE06, relaxed": 8.4}}, "log10 of the rate per second of the lowest hop found at charge −1 (Cl moves to another place), at 400 °C": {"sites": 7, "mean": {"r²SCAN": 1.9, "HSE06": 2.4, "DD-PBE0": 2.4, "HISS": 2.8, "HSE06, relaxed": 2.4}, "standard_deviation": {"r²SCAN": 6.5, "HSE06": 6.6, "DD-PBE0": 6.6, "HISS": 6.8, "HSE06, relaxed": 6.6}}}